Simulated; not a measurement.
{"material": "amorphous Ge₃₄Sb₁₁Se₅₅", "family": "chalcogenide glasses", "design": {"Ge": 34, "As": 0, "Sb": 11, "Si": 0, "Ga": 0, "chalcogens": {"Se": 100}}, "nominal_atomic_percent": {"Ge": 34, "Sb": 11, "Se": 55.0}, "method": "One small cell of this glass, which a learned potential quenched from the melt. r²SCAN-D3 in the DFT code relaxed the atoms without spin, in a cell whose volume the potential had set, and HSE06 was run on the result. A gap lies between a cell's highest filled and lowest empty levels at Γ. The gap without tail states leaves about four orbitals per hundred atoms out of each band. The formation energy is from the elements' crystals, with no correction. The quench is many orders of magnitude faster than any real melt's, and the glass has no hydrogen or pores, so a deposited film may be denser or lighter. This composition may crystallise or unmix when it is really melted. In tests r²SCAN-D3 lowered the potential's resting cells by 20 to 75 meV/atom, so the potential's structures are approximate.", "check_against_measurements": "None of these values has been checked against measurements.", "atoms_in_the_cell": {"Ge": 27, "Sb": 8, "Se": 43}, "shows_crystalline_order": false, "formation_energy_ev_per_atom": -0.137, "r2scan_gap_ev": 0.72, "r2scan_gap_without_tail_states_ev": 1.349, "hse06_gap_ev": 1.01, "hse06_gap_without_tail_states_ev": 1.693, "relaxation": {"converged": true, "steps": 15, "energy_change_ev": -2.018, "largest_force_left_ev_per_angstrom": 0.049}, "structure_from_the_learned_potential": {"cubic_cell_side_angstrom": 13.085, "positions_angstrom": {"Ge": [[10.912, 12.62, 0.483], [6.845, 3.402, 6.154], [12.84, 1.939, 7.547], [9.739, 6.374, 11.212], [2.819, 3.31, 12.853], [8.391, 10.848, 2.668], [0.914, 0.904, 4.822], [7.217, 0.802, 4.118], [9.218, 3.106, 12.866], [0.153, 10.348, 0.352], [4.098, 11.965, 8.876], [5.775, 9.043, 10.253], [5.507, 1.872, 11.79], [13.029, 4.182, 10.789], [7.216, 5.954, 11.37], [7.403, 12.209, 10.455], [11.38, 3.882, 4.567], [0.947, 11.634, 3.302], [11.037, 1.273, 11.135], [0.672, 5.276, 1.335], [1.694, 9.533, 8.115], [9.277, 3.526, 3.151], [4.85, 7.128, 6.716], [1.193, 7.753, 11.135], [3.765, 8.224, 8.699], [8.532, 9.148, 12.631], [7.938, 5.556, 7.739]], "Sb": [[0.766, 6.642, 5.85], [10.748, 9.653, 4.7], [11.116, 11.587, 8.336], [7.05, 12.494, 7.606], [2.812, 8.822, 1.929], [5.301, 3.698, 2.753], [12.315, 5.955, 8.317], [3.216, 5.253, 4.277]], "Se": [[0.397, 12.66, 0.956], [2.17, 9.666, 12.275], [0.43, 3.022, 13.084], [10.482, 11.879, 3.22], [12.689, 6.603, 12.475], [6.131, 5.351, 9.369], [4.927, 11.28, 11.067], [11.914, 6.222, 4.179], [8.635, 1.574, 5.845], [10.045, 4.828, 1.279], [3.662, 3.14, 10.693], [7.406, 4.845, 4.089], [6.797, 4.017, 12.78], [3.085, 5.476, 0.713], [7.636, 11.276, 0.469], [5.172, 10.588, 7.265], [12.0, 0.099, 6.268], [11.199, 3.687, 7.092], [12.934, 2.529, 3.368], [8.251, 1.525, 2.118], [4.315, 7.587, 4.375], [8.206, 9.842, 10.152], [6.684, 11.593, 4.144], [2.801, 6.413, 10.076], [4.078, 1.607, 0.838], [8.843, 8.609, 3.248], [0.168, 9.113, 2.401], [5.064, 0.999, 8.337], [11.175, 10.463, 12.293], [3.274, 11.172, 2.847], [0.959, 9.276, 5.857], [7.17, 7.592, 6.681], [10.455, 3.919, 10.669], [0.159, 1.606, 9.89], [5.995, 7.813, 12.384], [4.166, 4.827, 6.688], [9.699, 0.547, 9.197], [5.114, 1.849, 4.625], [9.323, 10.489, 6.805], [9.86, 6.966, 8.776], [1.764, 11.862, 8.715], [1.852, 2.34, 6.582], [12.888, 8.718, 9.429]]}}, "structure_relaxed_by_dft": {"cubic_cell_side_angstrom": 13.085, "positions_angstrom": {"Ge": [[11.354, 12.641, 0.599], [6.678, 3.517, 6.092], [12.855, 2.043, 7.573], [9.725, 6.581, 10.953], [2.698, 3.235, 12.828], [8.501, 11.137, 2.424], [0.903, 0.933, 4.797], [6.929, 0.762, 4.143], [9.156, 3.01, 12.864], [0.535, 10.171, 0.496], [4.09, 11.858, 8.933], [6.19, 9.011, 9.924], [5.49, 1.935, 11.845], [12.83, 4.343, 11.03], [7.255, 5.969, 11.199], [7.576, 12.122, 10.233], [11.303, 4.098, 4.546], [0.956, 11.675, 3.634], [10.903, 1.119, 10.933], [0.502, 5.229, 1.428], [1.649, 9.519, 8.387], [9.206, 3.132, 3.265], [4.575, 7.08, 6.89], [1.101, 7.636, 11.236], [3.769, 8.209, 8.991], [8.614, 9.203, 12.57], [7.844, 5.454, 7.498]], "Sb": [[0.489, 7.022, 5.909], [10.955, 9.652, 4.33], [11.417, 11.582, 7.873], [6.921, 12.199, 7.467], [3.383, 9.154, 2.384], [5.304, 3.649, 2.706], [12.324, 6.216, 8.483], [3.102, 5.146, 4.093]], "Se": [[0.843, 12.469, 1.106], [2.328, 9.437, 12.168], [0.302, 2.968, 0.106], [10.601, 12.208, 3.054], [12.549, 6.565, 12.564], [6.116, 5.241, 9.254], [5.148, 11.106, 10.962], [11.422, 6.816, 4.556], [8.292, 1.586, 5.915], [10.16, 4.504, 1.425], [3.534, 2.94, 10.672], [7.451, 4.776, 4.015], [6.846, 4.162, 12.759], [2.947, 5.408, 0.703], [7.967, 11.592, 0.138], [4.856, 10.464, 7.194], [11.797, 0.46, 6.041], [11.365, 3.838, 7.119], [0.156, 2.874, 3.596], [7.648, 1.461, 2.02], [4.315, 7.499, 4.273], [8.759, 9.88, 10.142], [6.909, 11.488, 4.177], [2.462, 6.242, 9.963], [4.002, 1.617, 0.841], [8.984, 8.829, 2.903], [0.79, 8.673, 2.376], [5.063, 0.831, 8.278], [11.489, 10.351, 12.664], [3.38, 11.398, 3.613], [0.603, 9.637, 6.197], [6.898, 7.474, 6.505], [10.28, 4.054, 10.825], [0.014, 1.589, 9.887], [6.163, 7.906, 12.222], [3.676, 4.89, 6.678], [9.785, 0.3, 8.922], [4.804, 1.827, 4.55], [9.631, 10.306, 6.549], [9.732, 6.967, 8.473], [1.727, 11.815, 9.07], [1.964, 1.919, 6.76], [12.733, 8.772, 9.636]]}}, "run_times": ["a learned potential's quench at 0.5 K/ps in LAMMPS, 4 melts to a run, 4 runs (400 atoms): 4,387 to 7,030 s each on 4 vCPUs (AMD EPYC, Intel Xeon).", "a learned potential's quench of 6 small cells in LAMMPS (78 atoms): 319 s on 4 vCPUs (AMD EPYC).", "r²SCAN-D3 relaxation, 6 runs (78 to 81 atoms): 242 to 557 s each on 16 vCPUs (AMD EPYC, Intel Xeon).", "r²SCAN-D3 single point, 6 runs (78 to 81 atoms): 9 to 28 s each on 16 vCPUs (AMD EPYC, Intel Xeon).", "HSE06 single point, 6 runs (78 to 81 atoms): 30 to 52 s each on 16 vCPUs (AMD EPYC, Intel Xeon)."]}